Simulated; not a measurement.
{"material": "P-3m1 Ge₂As₂Te₅(0001) on Pm-3m BaSnO₃(100)", "family": "junctions of semiconductors and insulators", "design": {"substrate": "BaSnO3", "film": "Ge2As2Te5", "fit": 1}, "method": "One abrupt interface between two stoichiometric slabs in vacuum, at 0 K, with the film strained to the substrate. Indices are on the axes of each space group's standard setting. Each crystal was relaxed beforehand in r²SCAN+rVV10 in VASP. The learned potential PET-MAD ranked its faces and endings, and with D3 chose the arrangement, and but for magnetic metals and some other magnets set the film's thinning and inner displacements and each slab's far face, which DFT holds as they are. r²SCAN+rVV10 in our DFT code (PAW, 480 eV, dipole correction) relaxed up to 6 Å on each side of the interface, and the same atoms of each slab alone, for up to three pairs of endings. The values are those of the pair with the highest work of separation less the cost of its two cuts, which is the potential's less what the bare slabs gain in DFT. Band edges are those of the unstrained bulk crystals in HSE06, plus any spin–orbit shift from r²SCAN in VASP, lined up by the atoms' potentials in each slab's middle, and followed to the interface along any field there.", "check_against_measurements": {"summary": "The valence offsets were compared with published measurements on 103 pairs, whatever face was measured, and the conduction offsets on 40, many of them derived from measured gaps. They were 0.91 and 0.93 eV off (root mean square). Half of the valence offsets were within 0.38 eV, but 19 missed by over 1 eV, and the worst by 3.9 eV. Sorted afterwards, those with a face that is said to be made neutral by a partly filled plane, or with a warning of a field, did no better than predicting no change, and those with a gap of over 6 eV were about 1.2 eV off. The work and the dipole are unchecked. About a fifth of the library was added after this comparison: most of its magnets, ordered alloys and semimetals, every crystal of over 24 atoms, and those with Pr, Nd or a noble gas.", "properties": {"valence offset": {"bar": "missed, with a mean error in a change of 0.92 eV, against a bar of 0.35 and 1.76 for predicting no change", "least_change_taken_as_resolved": "0.95 eV"}, "conduction offset": {"bar": "missed, with a mean error in a change of 0.70 eV, against a bar of 0.35 and 1.42 for predicting no change", "least_change_taken_as_resolved": "0.95 eV"}}}, "warnings": ["Spin–orbit coupling may close or invert Ge₂As₂Te₅'s gap, which these edges don't allow for, so they may be out by a few tenths of an eV.", "Nothing tests how far the two crystals would react in time, or whether this interface could be grown. Other faces, endings or oxygen contents can give very different values."], "substrate": {"formula": "BaSnO3", "space_group": "Pm-3m", "lattice_lengths_A": [4.123, 4.123, 4.123], "face": "(100)", "cells_in_the_ending": 1, "outer_planes_before_relaxing": "SnO₂, BaO at 2.1 Å", "on_the_relaxed_bare_face": "each element's outermost atom lies at a depth of 0.0 Å for O, 0.0 Å for Sn and 2.0 Å for Ba", "hse06_gap_eV": 2.58, "r2scan_rvv10_gap_without_spin_orbit_coupling_eV": 1.63, "spin_orbit_coupling_included": true, "bare_ionisation_energy_eV": 6.92, "bare_electron_affinity_eV": 4.33}, "film": {"formula": "Ge2As2Te5", "space_group": "P-3m1", "lattice_lengths_A": [4.111, 4.111, 16.885], "face": "(0001)", "cells_in_the_ending": 1, "outer_planes_before_relaxing": "Te, As at 1.5 Å", "on_the_relaxed_bare_face": "each element's outermost atom lies at a depth of 0.0 Å for Te, 1.6 Å for As and 5.2 Å for Ge", "note": "The lattice lengths are the unstrained crystal's, and the bare levels the strained film's.", "hse06_gap_eV": 0.45, "r2scan_rvv10_gap_without_spin_orbit_coupling_eV": 0.33, "spin_orbit_coupling_included": true, "bare_ionisation_energy_eV": 4.69, "bare_electron_affinity_eV": 4.24}, "fit": "6 cells of Ge₂As₂Te₅(0001) on 5 of BaSnO₃(100), with [11-20] along [010], in 85.0 Å² and 233 atoms; the film is strained by +0.3% and −3.5% in the plane and +2.0% along its normal", "values": {"valence_offset_eV": 1.61, "conduction_offset_eV": -0.52, "work_of_separation_J_per_m2": 0.48, "shortest_distance_across_A": 3.1, "interface_dipole_eV": -0.62, "alignment": "straddling (type I), with the lower conduction edge in Ge₂As₂Te₅ and the higher valence edge in Ge₂As₂Te₅"}, "standard_errors": {}, "definitions": {"valence_offset_eV": "The film's valence edge less the substrate's.", "conduction_offset_eV": "The film's conduction edge less the substrate's.", "work_of_separation_J_per_m2": "The energy to part the interface into two relaxed slabs, with the film still strained.", "shortest_distance_across_A": "The shortest distance between an atom of the substrate and one of the film.", "interface_dipole_eV": "How far joining raises the film's levels against the substrate's, from where a common vacuum level puts them."}, "search": ["the learned potential PET-MAD, with D3's dispersion, relaxed 32 placings of 2 pairs of endings, and has a work of separation of 0.48 J/m² for this one", "BaSnO₃ ends, before relaxing and in one cell of its face, in SnO₂, BaO at 2.1 Å", "Ge₂As₂Te₅ ends, before relaxing and in one cell of its face, in Te, As at 1.5 Å"], "other_endings": ["in the same DFT with BaSnO₃ ending in BaO, SnO₂ at 2.1 Å, which ranks 0.14 J/m² behind: valence offset +0.95 eV, conduction offset −1.18 eV, dipole +0.71 eV and work of separation 0.34 J/m², with a bare ionisation energy of 4.93 eV for BaSnO₃ and Te–O nearest across (its joined cell's furthest atom, of Ba, moved 0.18 Å)"], "bonding": "shortest distance across 3.10 Å (Te–Sn, the film's atom first); contacts within 1.17 times their covalent radii and 0.7 Å of both atoms' shortest: Te–Sn 3.5 per nm² at 3.10–3.18 Å", "structure": {"cell_A": [[4.123, 0.0, 0.0], [0.0, 20.616, 0.0], [0.0, 0.0, 67.2]], "symbols": "Ba O Sn O O Ba O Sn O O Ba O Sn O O Ba O Sn O O Ba O Sn O O Ba O Sn O O Ba O Sn O O Ba O Sn O O Ba O Sn O O Ba O Sn O O Ba O Sn O O Ba O Sn O O Ba O Sn O O Ba O Sn O O Ba O Sn O O Ba O Sn O O Ba O Sn O O Ba O Sn O O Ba O Sn O O Ba O Sn O O Ba O Sn O O Ba O Sn O O Ba O Sn O O Ba O Sn O O Ba O Sn O O Te As Te Ge Te Ge Te As Te Te As Te Ge Te Ge Te As Te Te As Te Ge Te Ge Te As Te Te As Te Ge Te Ge Te As Te Te As Te Ge Te Ge Te As Te Te As Te Ge Te Ge Te As Te Te As Te Ge Te Ge Te As Te Te As Te Ge Te Ge Te As Te Te As Te Ge Te Ge Te As Te Te As Te Ge Te Ge Te As Te Te As Te Ge Te Ge Te As Te Te As Te Ge Te Ge Te As Te", "substrate_atoms": 125, "positions_from_the_learned_potential_A": [[0.0, 20.62, 7.37], [2.06, 2.06, 7.25], [2.06, 2.06, 9.29], [0.0, 2.06, 9.31], [2.06, 20.61, 9.31], [4.12, 20.61, 11.38], [2.06, 2.06, 11.36], [2.06, 2.06, 13.42], [0.0, 2.06, 13.42], [2.06, 0.0, 13.42], [0.0, 0.0, 15.48], [2.06, 2.06, 15.48], [2.06, 2.06, 17.54], [0.0, 2.06, 17.54], [2.06, 0.0, 17.54], [0.0, 0.0, 19.6], [2.06, 2.06, 19.6], [2.06, 2.06, 21.66], [0.0, 2.07, 21.67], [2.06, 0.0, 21.67], [0.0, 0.0, 23.76], [2.07, 2.07, 23.72], [2.07, 2.06, 25.75], [0.01, 2.07, 25.76], [2.07, 0.0, 25.77], [0.0, 4.12, 7.37], [2.06, 6.18, 7.25], [2.06, 6.18, 9.29], [0.0, 6.18, 9.31], [2.06, 4.12, 9.31], [4.12, 4.12, 11.38], [2.06, 6.19, 11.36], [2.06, 6.18, 13.42], [0.0, 6.18, 13.42], [2.06, 4.12, 13.42], [0.0, 4.12, 15.48], [2.06, 6.18, 15.48], [2.06, 6.18, 17.54], [0.0, 6.18, 17.54], [2.06, 4.12, 17.54], [0.0, 4.12, 19.6], [2.06, 6.18, 19.6], [2.06, 6.18, 21.66], [4.12, 6.19, 21.68], [2.06, 4.13, 21.67], [4.12, 4.12, 23.76], [2.05, 6.2, 23.73], [2.05, 6.18, 25.75], [4.11, 6.21, 25.81], [2.07, 4.13, 25.76], [0.0, 8.25, 7.37], [2.06, 10.31, 7.25], [2.06, 10.31, 9.29], [0.0, 10.31, 9.31], [2.06, 8.24, 9.31], [4.12, 8.24, 11.38], [2.06, 10.31, 11.36], [2.06, 10.31, 13.42], [0.0, 10.31, 13.42], [2.06, 8.25, 13.42], [0.0, 8.25, 15.48], [2.06, 10.31, 15.48], [2.06, 10.31, 17.54], [0.0, 10.31, 17.54], [2.06, 8.25, 17.54], [0.0, 8.25, 19.6], [2.06, 10.31, 19.6], [2.06, 10.31, 21.65], [0.0, 10.31, 21.68], [2.06, 8.25, 21.67], [4.12, 8.24, 23.75], [2.07, 10.32, 23.72], [2.07, 10.31, 25.73], [0.01, 10.32, 25.8], [2.04, 8.25, 25.77], [0.0, 12.37, 7.37], [2.06, 14.43, 7.25], [2.06, 14.43, 9.29], [0.0, 14.43, 9.31], [2.06, 12.37, 9.31], [4.12, 12.37, 11.38], [2.06, 14.43, 11.36], [2.06, 14.43, 13.42], [0.0, 14.43, 13.42], [2.06, 12.37, 13.42], [0.0, 12.37, 15.48], [2.06, 14.43, 15.48], [2.06, 14.43, 17.54], [0.0, 14.43, 17.54], [2.06, 12.37, 17.54], [0.0, 12.37, 19.6], [2.06, 14.43, 19.6], [2.07, 14.43, 21.65], [0.0, 14.43, 21.68], [2.07, 12.37, 21.68], [0.01, 12.37, 23.75], [2.07, 14.43, 23.73], [2.08, 14.44, 25.74], [0.02, 14.41, 25.8], [2.09, 12.37, 25.77], [0.0, 16.49, 7.37], [2.06, 18.55, 7.25], [2.06, 18.55, 9.29], [0.0, 18.55, 9.31], [2.06, 16.49, 9.31], [4.12, 16.49, 11.38], [2.06, 18.56, 11.36], [2.06, 18.55, 13.42], [0.0, 18.55, 13.42], [2.06, 16.49, 13.42], [0.0, 16.49, 15.48], [2.06, 18.55, 15.48], [2.06, 18.55, 17.54], [0.0, 18.55, 17.54], [2.06, 16.49, 17.54], [0.0, 16.49, 19.6], [2.06, 18.55, 19.6], [2.06, 18.56, 21.66], [4.12, 18.55, 21.67], [2.06, 16.49, 21.67], [0.0, 16.51, 23.76], [2.05, 18.55, 23.73], [2.06, 18.57, 25.75], [4.11, 18.54, 25.78], [2.05, 16.49, 25.79], [3.06, 6.61, 59.95], [0.88, 7.73, 58.36], [1.0, 5.41, 56.51], [2.95, 6.5, 54.78], [1.01, 7.66, 52.98], [0.89, 5.36, 51.17], [3.05, 6.49, 49.45], [0.86, 7.62, 47.54], [0.98, 5.31, 45.97], [3.04, 6.56, 42.76], [0.87, 7.68, 41.19], [0.99, 5.38, 39.29], [2.95, 6.5, 37.57], [1.01, 7.66, 35.76], [0.89, 5.36, 33.96], [3.05, 6.48, 32.25], [0.95, 7.59, 30.34], [1.03, 5.35, 28.7], [1.0, 3.17, 59.95], [2.94, 4.29, 58.36], [3.06, 1.97, 56.51], [0.89, 3.07, 54.78], [3.08, 4.22, 52.98], [2.95, 1.92, 51.17], [0.99, 3.05, 49.45], [2.93, 4.18, 47.54], [3.04, 1.88, 45.97], [0.98, 3.12, 42.76], [2.93, 4.24, 41.19], [3.05, 1.95, 39.29], [0.89, 3.07, 37.57], [3.08, 4.22, 35.76], [2.95, 1.92, 33.96], [1.02, 3.03, 32.21], [2.82, 4.15, 30.32], [2.95, 1.86, 28.75], [3.06, 20.36, 59.95], [0.88, 0.85, 58.36], [1.0, 19.15, 56.51], [2.95, 20.25, 54.78], [1.01, 0.78, 52.98], [0.89, 19.1, 51.17], [3.05, 20.23, 49.45], [0.86, 0.74, 47.54], [0.98, 19.06, 45.97], [3.04, 20.3, 42.76], [0.87, 0.81, 41.19], [0.99, 19.13, 39.29], [2.95, 20.25, 37.57], [1.01, 0.78, 35.76], [0.89, 19.1, 33.96], [3.0, 20.21, 32.22], [1.11, 0.65, 30.31], [1.05, 18.96, 28.77], [1.0, 16.92, 59.95], [2.94, 18.03, 58.36], [3.06, 15.72, 56.51], [0.89, 16.81, 54.78], [3.08, 17.97, 52.98], [2.95, 15.67, 51.17], [0.99, 16.8, 49.45], [2.93, 17.93, 47.54], [3.04, 15.62, 45.97], [0.98, 16.86, 42.76], [2.93, 17.99, 41.19], [3.05, 15.69, 39.29], [0.89, 16.81, 37.57], [3.08, 17.97, 35.76], [2.95, 15.67, 33.96], [1.01, 16.77, 32.25], [2.87, 17.82, 30.39], [3.05, 15.55, 28.79], [3.06, 13.48, 59.95], [0.88, 14.6, 58.36], [1.0, 12.28, 56.51], [2.95, 13.38, 54.78], [1.01, 14.53, 52.98], [0.89, 12.23, 51.17], [3.05, 13.36, 49.45], [0.86, 14.49, 47.54], [0.98, 12.19, 45.97], [3.04, 13.43, 42.76], [0.87, 14.55, 41.19], [0.99, 12.25, 39.29], [2.95, 13.38, 37.57], [1.01, 14.53, 35.76], [0.89, 12.23, 33.96], [3.06, 13.35, 32.28], [0.85, 14.4, 30.36], [0.91, 12.12, 28.8], [1.0, 10.05, 59.95], [2.94, 11.16, 58.36], [3.06, 8.85, 56.51], [0.89, 9.94, 54.78], [3.08, 11.09, 52.98], [2.95, 8.8, 51.17], [0.99, 9.93, 49.45], [2.93, 11.05, 47.54], [3.04, 8.75, 45.97], [0.98, 9.99, 42.76], [2.93, 11.12, 41.19], [3.05, 8.82, 39.29], [0.89, 9.94, 37.57], [3.08, 11.09, 35.76], [2.95, 8.8, 33.96], [0.97, 9.91, 32.28], [2.94, 11.01, 30.37], [3.04, 8.74, 28.79]], "relaxed_positions_A": [[0.0, 20.62, 7.37], [2.06, 2.06, 7.25], [2.06, 2.06, 9.29], [0.0, 2.06, 9.31], [2.06, 20.61, 9.31], [4.12, 20.61, 11.38], [2.06, 2.06, 11.36], [2.06, 2.06, 13.42], [0.0, 2.06, 13.42], [2.06, 0.0, 13.42], [0.0, 0.0, 15.48], [2.06, 2.06, 15.48], [2.06, 2.06, 17.54], [0.0, 2.06, 17.54], [2.06, 0.0, 17.54], [0.0, 0.0, 19.6], [2.06, 2.06, 19.6], [2.06, 2.06, 21.66], [0.0, 2.07, 21.66], [2.06, -0.0, 21.66], [-0.0, 0.0, 23.77], [2.07, 2.07, 23.71], [2.07, 2.06, 25.74], [0.02, 2.07, 25.74], [2.06, 0.0, 25.73], [0.0, 4.12, 7.37], [2.06, 6.18, 7.25], [2.06, 6.18, 9.29], [0.0, 6.18, 9.31], [2.06, 4.12, 9.31], [4.12, 4.12, 11.38], [2.06, 6.19, 11.36], [2.06, 6.18, 13.42], [0.0, 6.18, 13.42], [2.06, 4.12, 13.42], [0.0, 4.12, 15.48], [2.06, 6.18, 15.48], [2.06, 6.18, 17.54], [0.0, 6.18, 17.54], [2.06, 4.12, 17.54], [0.0, 4.12, 19.6], [2.06, 6.18, 19.6], [2.06, 6.18, 21.66], [4.12, 6.19, 21.67], [2.06, 4.13, 21.66], [4.12, 4.12, 23.77], [2.05, 6.2, 23.73], [2.05, 6.18, 25.76], [4.1, 6.2, 25.81], [2.06, 4.12, 25.74], [0.0, 8.25, 7.37], [2.06, 10.31, 7.25], [2.06, 10.31, 9.29], [0.0, 10.31, 9.31], [2.06, 8.24, 9.31], [4.12, 8.24, 11.38], [2.06, 10.31, 11.36], [2.06, 10.31, 13.42], [0.0, 10.31, 13.42], [2.06, 8.25, 13.42], [0.0, 8.25, 15.48], [2.06, 10.31, 15.48], [2.06, 10.31, 17.54], [0.0, 10.31, 17.54], [2.06, 8.25, 17.54], [0.0, 8.25, 19.6], [2.06, 10.31, 19.6], [2.06, 10.31, 21.65], [0.0, 10.31, 21.67], [2.06, 8.25, 21.66], [4.12, 8.24, 23.76], [2.07, 10.31, 23.71], [2.07, 10.31, 25.72], [0.01, 10.32, 25.79], [2.05, 8.25, 25.76], [0.0, 12.37, 7.37], [2.06, 14.43, 7.25], [2.06, 14.43, 9.29], [0.0, 14.43, 9.31], [2.06, 12.37, 9.31], [4.12, 12.37, 11.38], [2.06, 14.43, 11.36], [2.06, 14.43, 13.42], [0.0, 14.43, 13.42], [2.06, 12.37, 13.42], [0.0, 12.37, 15.48], [2.06, 14.43, 15.48], [2.06, 14.43, 17.54], [0.0, 14.43, 17.54], [2.06, 12.37, 17.54], [0.0, 12.37, 19.6], [2.06, 14.43, 19.6], [2.06, 14.43, 21.66], [0.0, 14.43, 21.67], [2.06, 12.37, 21.67], [0.01, 12.37, 23.75], [2.07, 14.43, 23.72], [2.07, 14.43, 25.74], [0.02, 14.4, 25.79], [2.09, 12.37, 25.74], [0.0, 16.49, 7.37], [2.06, 18.55, 7.25], [2.06, 18.55, 9.29], [0.0, 18.55, 9.31], [2.06, 16.49, 9.31], [4.12, 16.49, 11.38], [2.06, 18.56, 11.36], [2.06, 18.55, 13.42], [0.0, 18.55, 13.42], [2.06, 16.49, 13.42], [0.0, 16.49, 15.48], [2.06, 18.55, 15.48], [2.06, 18.55, 17.54], [0.0, 18.55, 17.54], [2.06, 16.49, 17.54], [0.0, 16.49, 19.6], [2.06, 18.55, 19.6], [2.06, 18.56, 21.66], [4.12, 18.55, 21.66], [2.06, 16.49, 21.66], [-0.0, 16.51, 23.77], [2.05, 18.53, 23.72], [2.06, 18.56, 25.75], [4.11, 18.55, 25.76], [2.05, 16.49, 25.78], [3.05, 6.62, 59.94], [0.88, 7.74, 58.35], [0.99, 5.42, 56.5], [2.94, 6.52, 54.77], [1.01, 7.67, 52.97], [0.88, 5.37, 51.16], [3.05, 6.5, 49.44], [0.86, 7.63, 47.53], [0.97, 5.33, 45.96], [3.03, 6.57, 42.75], [0.86, 7.69, 41.18], [0.98, 5.39, 39.28], [2.94, 6.52, 37.56], [1.01, 7.67, 35.75], [0.88, 5.37, 33.95], [3.05, 6.5, 32.2], [0.91, 7.57, 30.3], [1.03, 5.37, 28.65], [0.99, 3.19, 59.94], [2.94, 4.3, 58.35], [3.05, 1.99, 56.5], [0.88, 3.08, 54.77], [3.07, 4.23, 52.97], [2.94, 1.94, 51.16], [0.98, 3.07, 49.44], [2.92, 4.19, 47.53], [3.03, 1.89, 45.96], [0.97, 3.13, 42.75], [2.92, 4.26, 41.18], [3.04, 1.96, 39.28], [0.88, 3.08, 37.56], [3.07, 4.23, 35.75], [2.94, 1.94, 33.95], [1.02, 3.04, 32.16], [2.78, 4.14, 30.29], [2.98, 1.88, 28.7], [3.05, 20.37, 59.94], [0.88, 0.87, 58.35], [0.99, 19.17, 56.5], [2.94, 20.26, 54.77], [1.01, 0.8, 52.97], [0.88, 19.12, 51.16], [3.05, 20.25, 49.44], [0.86, 0.76, 47.53], [0.97, 19.07, 45.96], [3.03, 20.31, 42.75], [0.86, 0.82, 41.18], [0.98, 19.14, 39.28], [2.94, 20.26, 37.56], [1.01, 0.8, 35.75], [0.88, 19.12, 33.95], [3.01, 20.24, 32.16], [1.17, 0.62, 30.26], [1.09, 18.94, 28.71], [0.99, 16.93, 59.94], [2.94, 18.05, 58.35], [3.05, 15.73, 56.5], [0.88, 16.83, 54.77], [3.07, 17.98, 52.97], [2.94, 15.68, 51.16], [0.98, 16.81, 49.44], [2.92, 17.94, 47.53], [3.03, 15.64, 45.96], [0.97, 16.88, 42.75], [2.92, 18.0, 41.18], [3.04, 15.7, 39.28], [0.88, 16.83, 37.56], [3.07, 17.98, 35.75], [2.94, 15.68, 33.95], [1.01, 16.79, 32.22], [2.83, 17.76, 30.36], [3.07, 15.54, 28.74], [3.05, 13.5, 59.94], [0.88, 14.61, 58.35], [0.99, 12.3, 56.5], [2.94, 13.39, 54.77], [1.01, 14.54, 52.97], [0.88, 12.25, 51.16], [3.05, 13.37, 49.44], [0.86, 14.5, 47.53], [0.97, 12.2, 45.96], [3.03, 13.44, 42.75], [0.86, 14.57, 41.18], [0.98, 12.27, 39.28], [2.94, 13.39, 37.56], [1.01, 14.54, 35.75], [0.88, 12.25, 33.95], [3.06, 13.37, 32.25], [0.82, 14.36, 30.31], [0.92, 12.12, 28.76], [0.99, 10.06, 59.94], [2.94, 11.18, 58.35], [3.05, 8.86, 56.5], [0.88, 9.95, 54.77], [3.07, 11.11, 52.97], [2.94, 8.81, 51.16], [0.98, 9.94, 49.44], [2.92, 11.07, 47.53], [3.03, 8.76, 45.96], [0.97, 10.01, 42.75], [2.92, 11.13, 41.18], [3.04, 8.83, 39.28], [0.88, 9.95, 37.56], [3.07, 11.11, 35.75], [2.94, 8.81, 33.95], [0.97, 9.93, 32.25], [2.89, 10.97, 30.35], [3.04, 8.76, 28.76]], "largest_force_eV_per_A": 0.071}, "run_times": ["structure search with the learned potential PET-MAD and D3 (233 atoms): 444 s on 16 vCPUs (AMD EPYC).", "r²SCAN+rVV10 potentials and edges of a bulk crystal in our DFT code, 2 runs (5 to 9 atoms): 8 to 10 s each on 16 vCPUs (AMD EPYC, Intel Xeon).", "HSE06 band edges of a bulk crystal in our DFT code, 2 runs (5 to 9 atoms): 6 to 16 s each on 16 vCPUs (AMD EPYC, Intel Xeon).", "r²SCAN+rVV10 relaxation of a slab in our DFT code, 6 runs (108 to 233 atoms): 90 to 5,366 s each on 16 vCPUs (AMD EPYC, Intel Xeon).", "r²SCAN+rVV10 single point of a slab in our DFT code, 2 runs (233 atoms): 466 to 618 s each on 60 vCPUs (Intel Xeon).", "r²SCAN+rVV10 single point of a slab in our DFT code, 3 runs (108 to 125 atoms): 81 to 258 s each on 16 vCPUs (AMD EPYC)."]}